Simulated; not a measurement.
{"property": "local vibrational modes of a defect", "host": "α-quartz SiO₂", "formula": "SiO2", "defect": "N on a site of O paired with an interstitial H", "symbol": "N_O–H_i", "charge": "+1", "space_group_of_the_host": "P3_221", "series": ["Local modes of an interstitial H paired with another defect, in α-quartz SiO₂", "Local modes of N_O–H_i in α-quartz SiO₂, by charge", "Local modes of N_O–H_i(+1) across hosts"], "method": "Every value is calculated by DFT, and not measured, in the plane-wave PAW program VASP 6.6.1, and is in the meta-GGA r²SCAN unless it's under another method's name. The cell has 72 sites, on the lattice of r²SCAN in our DFT code, with one mean-value k-point, a cutoff of 500 eV and the PAW files H_GW, N_GW_new, O_GW_new and Si. Its charge has a uniform background, and its forces no correction for that. Each run began with a rough one in PBEsol, from neutral atoms, whose mismatch in charge can set off a BRMIX warning there. The form and spin that it starts from were the lowest at this charge in HSE06, in a search of many sites, shapes and spins in our DFT code, on an earlier build, in which this charge is stable for some Fermi levels. That leaves out states whose carrier spreads into the host's bands. Such a search misses a lower form in about 4% of cases. r²SCAN relaxed that start, and moved each light atom (H#2 and N#1) by ±0.02 Å along three axes. The other force constants began as the perfect supercell's in r²SCAN, with guessed springs for new bonds. Those that a local mode needs were then calculated, by further moves along it, until at least 95% of it lay along calculated moves. That analysis is by our own code. To compare methods, the screened hybrid HSE06 and the GGAs PBEsol and RPBE were each set to relax the defect in that cell, and to move it there along the highest of those modes, up to three (only the highest of a degenerate set), allowing for a small change in their shape. All keep that one lattice. Each method's own would change its values. A stretch's anharmonic levels solve Schrödinger's equation on r²SCAN's curve along that mode alone. That leaves out its coupling to bends, rotation and the neighbours' own motion, which matters most for H between two atoms or in a strong hydrogen bond. There is no dispersion term, spin–orbit coupling, temperature or zero-point expansion of the lattice.", "lab_check": "For modes of H, r²SCAN passed a check against 43 measured lines, mostly stretches, in Si, Ge, III–V and II–VI compounds and oxides. Taking the anharmonic fundamental where one is given, it was 3.3% off on average and 12% at worst, and its changes between defects in one host were 15% off, with the right sign in all 61 that were over 3%. Ten of those stretches have only a harmonic value, which was 5% too high on average. With the same anharmonic shifts, HSE06 was about 4% off (mostly too high), PBEsol 6% (mostly too low) and RPBE 3%. For modes of heavier atoms, r²SCAN passed a check against 45 measured lines in semiconductors, with none in an oxide. It found no mode for one. Its harmonic values of the rest were 2.0% off on average and 9% at worst, and its changes between defects in one host were 8% off, with the right sign in 269 of the 270 that were over 3%. HSE06 was about 2% off, and PBEsol and RPBE 3 to 4% too low. Over both H and heavier atoms, 45 isotope shifts were 4.6% off. Most of the measured lines were read in abstracts, reviews and tables, and no mode in a gap of the host's bands was among them.", "known_error": "In 95 defects in oxides, nitrides and other crystals with wide gaps, a cell of about twice this size changed local modes by 0.5% on average and 2.6% at most, but for one that relaxed otherwise. A 2×2×2 k-mesh changed those of about 120 defects by 0.2% on average and 3% at most. Harder PAW files at 950 eV changed 115 defects' modes by 0.5% on average and 7% at most. Moving every atom changed three defects' by at most 0.2%. A mode near a band's edge can count as local in one cell and not in another, and one can be missed if it's weakly localised, above all in a gap, or if it lies mostly on a displaced neighbour. Under 1,000 cm⁻¹ HSE06's values, which come from its forces, are now and then rough. ", "definitions": "A local mode here lies outside the perfect crystal's phonon bands (over 1% above their top, or in a gap and 2.5% clear of them), and has at least 30% of its kinetic energy on the light atoms and their neighbours. The defect's other atoms may have modes of their own, which are given apart, and only where they were calculated and lie over 2% above the bands. The point group is that of the atoms within about 3 Å of the defect, to 0.05 Å. Modes that it makes degenerate are given as one, at their mean, since the cell's shape and its k-points can split them, and can lower the point group too. Wavenumbers are harmonic unless they're called anharmonic, and are for each element's commonest isotope. Whether a mode shows in infrared absorption or Raman scattering isn't calculated. A light atom's force constants and own wavenumbers are with every other atom held, along its three principal axes, and aren't lines of a spectrum. Its quartiles are those of the wavenumbers among which its kinetic energy along that axis is shared once all atoms move. Inside the host's bands these are rough, since they rest mostly on the perfect crystal's force constants, and are no sharp lines. A small v is a vacancy.", "structure_in_r²SCAN": {"shape": "One N lies on a 2-fold site of O, with 1 H at 1.03 Å and 2 Si at 1.80 Å. One H lies between the sites, with 1 N at 1.03 Å, 4 O at 2.33 to 2.77 Å and 2 Si at 2.38 to 2.40 Å. Those two atoms are 1.03 Å apart.", "point_group": "C1", "atoms_Å": {"N#1": "0.000 0.000 0.000", "H#2": "0.230 0.989 -0.176", "Si#3": "-1.547 -0.474 -0.779", "Si#4": "1.105 -0.784 1.188", "O#5": "0.018 3.231 0.406"}, "largest_force_left_eV/Å": 0.01}, "electrons_in_r²SCAN": {"net_spin_μB": 1, "moments_in_the_atoms'_spheres_μB": {"N#1": 0.61}, "least_gap_within_one_spin_at_the_k_point_eV": 1.1, "energies_of_other_net_spins_above_it_unrelaxed_eV": {"3 μB": 7.08}}, "top_of_the_host's_phonon_bands_in_r²SCAN": "1226 cm⁻¹, from the force constants of a perfect cell of 144 sites. Those lack the long-range field of the longest longitudinal optical waves, which may lie higher, or in a gap. Without that field a gap among the optical bands can also close, and a mode in it then isn't listed.", "local_modes": [{"r²SCAN_wavenumber_cm⁻¹": 3329, "degeneracy": 1, "lies": "172% above the host's phonon bands", "motion": "It mainly stretches N#1–H#2.", "shares_of_its_kinetic_energy": {"H#2": 0.93, "N#1": 0.07}, "moves_for_a_longest_of_1": {"N#1": "-0.02 -0.07 0.01", "H#2": "0.23 0.96 -0.18"}, "changes_of_bonds_with_those_moves": {"N#1–H#2": 1.07}, "direction_of_H#2's_move": "80° from the c axis", "isotopes_in_r²SCAN": [{"change": "D in place of H at H#2", "wavenumber_cm⁻¹": 2433, "shift_cm⁻¹": -896.1, "ratio_of_H's_to_D's": 1.368}, {"change": "¹⁵N in place of ¹⁴N at N#1", "wavenumber_cm⁻¹": 3322, "shift_cm⁻¹": -7.3}], "anharmonic_in_r²SCAN": {"fundamental_cm⁻¹": 3179, "change_from_the_harmonic_%": -4.5, "first_overtone_cm⁻¹": 6202, "fundamental_with_D_cm⁻¹": 2353, "ratio_of_H's_to_D's": 1.351, "change_in_N#1–H#2_in_Å_and_energy_in_eV": ["-0.264 2.542", "-0.132 0.450", "0.000 0.000", "0.132 0.254", "0.264 0.786", "0.396 1.383"]}, "by_method_cm⁻¹": {"r²SCAN": 3329, "HSE06": 3352, "PBEsol": 3212, "RPBE": 3323, "r²SCAN on a shifted 2×2×2 k-mesh": 3331}, "methods'_range_as_%_of_their_mean": 4.2}], "light_atoms_in_r²SCAN": [{"atom": "H#2", "neighbours_Å": {"N#1": 1.031}, "nearest_N_O_or_F_that_it_faces": "O#5, at 2.33 Å from it and 3.26 Å from N#1, with an angle of 150° at the H", "principal_axes": [{"axis": "-0.23 -0.96 0.18", "force_constant_eV/Å²": 38.4, "own_wavenumber_cm⁻¹": 3219, "quartiles_cm⁻¹": [3330, 3330, 3330]}, {"axis": "-0.81 0.09 -0.58", "force_constant_eV/Å²": 4.62, "own_wavenumber_cm⁻¹": 1116, "quartiles_cm⁻¹": [1160, 1190, 1200]}, {"axis": "-0.54 0.28 0.80", "force_constant_eV/Å²": 0.78, "own_wavenumber_cm⁻¹": 459, "quartiles_cm⁻¹": [250, 390, 580]}], "harmonic_zero_point_energy_saved_by_D_meV": 83}, {"atom": "N#1", "neighbours_Å": {"H#2": 1.031, "Si#3": 1.796, "Si#4": 1.801}, "principal_axes": [{"axis": "0.23 0.95 -0.20", "force_constant_eV/Å²": 48.9, "own_wavenumber_cm⁻¹": 974, "quartiles_cm⁻¹": [400, 500, 580]}, {"axis": "0.81 -0.07 0.59", "force_constant_eV/Å²": 34.7, "own_wavenumber_cm⁻¹": 821, "quartiles_cm⁻¹": [730, 830, 830]}, {"axis": "0.55 -0.29 -0.78", "force_constant_eV/Å²": 9.08, "own_wavenumber_cm⁻¹": 420, "quartiles_cm⁻¹": [160, 270, 580]}]}], "bonds_by_method_Å": {"H#2···O#5": {"r²SCAN": 2.326, "HSE06": 2.265, "PBEsol": 2.236, "RPBE": 2.334, "r²SCAN on a shifted 2×2×2 k-mesh": 2.326}, "N#1–H#2": {"r²SCAN": 1.031, "HSE06": 1.03, "PBEsol": 1.042, "RPBE": 1.032, "r²SCAN on a shifted 2×2×2 k-mesh": 1.031}}, "host_crystal": {"primitive_cell_Å": ["4.9192 0.0000 0.0000", "-2.4596 4.2602 0.0000", "0.0000 0.0000 5.4160"], "supercell_matrices": {"72 sites": [[-1, -2, -1], [1, 2, -1], [2, 0, -1]]}}, "run_times": ["r²SCAN relaxation, force constants and local modes, in VASP, in the small cell (73 atoms): 2,189 s on 16 vCPUs (Intel Xeon).", "HSE06 relaxation and displacements, in VASP, in the small cell (73 atoms): 3,292 s on 32 vCPUs (Intel Xeon).", "PBEsol relaxation and displacements, in VASP, in the small cell (73 atoms): 513 s on 16 vCPUs (AMD EPYC).", "RPBE relaxation and displacements, in VASP, in the small cell (73 atoms): 463 s on 16 vCPUs (AMD EPYC).", "r²SCAN relaxation and displacements, in VASP, in the small cell, on a 2×2×2 k-mesh (73 atoms): 1,176 s on 16 vCPUs (AMD EPYC).", "r²SCAN single point at another spin, in VASP, in the small cell (73 atoms): 179 s on 16 vCPUs (AMD EPYC)."]}